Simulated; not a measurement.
{"material": "P-4m2 AlInAs₂(112) [zincblende (110)] on Pnma LaYO₃(100)", "family": "junctions of semiconductors and insulators", "design": {"substrate": "LaYO3", "film": "AlInAs2", "fit": 1}, "method": "One abrupt interface between two stoichiometric slabs in vacuum, at 0 K, with the film strained to the substrate. Indices are on the axes of each space group's standard setting. Each crystal was relaxed beforehand in r²SCAN+rVV10 in VASP. The learned potential PET-MAD ranked its faces and endings, and with D3 chose the arrangement, and but for magnetic metals and some other magnets set the film's thinning and inner displacements and each slab's far face, which DFT holds as they are. r²SCAN+rVV10 in our DFT code (PAW, 480 eV, dipole correction) relaxed up to 6 Å on each side of the interface, and the same atoms of each slab alone, for up to three pairs of endings. The values are those of the pair with the highest work of separation less the cost of its two cuts, which is the potential's less what the bare slabs gain in DFT. Band edges are those of the unstrained bulk crystals in HSE06, plus any spin–orbit shift from r²SCAN in VASP, lined up by the atoms' potentials in each slab's middle, and followed to the interface along any field there.", "check_against_measurements": {"summary": "The valence offsets were compared with published measurements on 103 pairs, whatever face was measured, and the conduction offsets on 40, many of them derived from measured gaps. They were 0.91 and 0.93 eV off (root mean square). Half of the valence offsets were within 0.38 eV, but 19 missed by over 1 eV, and the worst by 3.9 eV. Sorted afterwards, those with a face that is said to be made neutral by a partly filled plane, or with a warning of a field, did no better than predicting no change, and those with a gap of over 6 eV were about 1.2 eV off. The work and the dipole are unchecked. About a fifth of the library was added after this comparison: most of its magnets, ordered alloys and semimetals, every crystal of over 24 atoms, and those with Pr, Nd or a noble gas.", "properties": {"valence offset": {"bar": "missed, with a mean error in a change of 0.92 eV, against a bar of 0.35 and 1.76 for predicting no change", "least_change_taken_as_resolved": "0.95 eV"}, "conduction offset": {"bar": "missed, with a mean error in a change of 0.70 eV, against a bar of 0.35 and 1.42 for predicting no change", "least_change_taken_as_resolved": "0.95 eV"}}}, "warnings": ["AlInAs₂ is a small ordered cell, which stands for a crystal whose mixed atoms are usually disordered. Its gap and band edges may differ from a random one's by a few tenths of an eV.", "Nothing tests how far the two crystals would react in time, or whether this interface could be grown. Other faces, endings or oxygen contents can give very different values."], "substrate": {"formula": "LaYO3", "space_group": "Pnma", "lattice_lengths_A": [6.075, 8.487, 5.868], "face": "(100)", "cells_in_the_ending": 1, "outer_planes_before_relaxing": "O₂, LaO at 0.8 Å, Y₂ at 1.2 Å, LaO at 1.5 Å", "on_the_relaxed_bare_face": "each element's outermost atom lies at a depth of 0.0 Å for O, 0.6 Å for La and 0.8 Å for Y", "hse06_gap_eV": 6.36, "r2scan_rvv10_gap_without_spin_orbit_coupling_eV": 4.99, "spin_orbit_coupling_included": true, "bare_ionisation_energy_eV": 6.53, "bare_electron_affinity_eV": 0.17}, "film": {"formula": "AlInAs2", "space_group": "P-4m2", "lattice_lengths_A": [4.14, 4.14, 5.898], "face": "(112)", "cells_in_the_ending": 1, "outer_planes_before_relaxing": "AlInAs₂, AlInAs₂ at 2.2 Å", "on_the_relaxed_bare_face": "each element's outermost atom lies at a depth of 0.0 Å for As, 0.7 Å for In and 0.8 Å for Al", "note": "The lattice lengths are the unstrained crystal's, and the bare levels the strained film's.", "hse06_gap_eV": 1.4, "r2scan_rvv10_gap_without_spin_orbit_coupling_eV": 1.22, "spin_orbit_coupling_included": true, "bare_ionisation_energy_eV": 5.39, "bare_electron_affinity_eV": 3.99}, "fit": "1 cell of AlInAs₂(112) on 1 of LaYO₃(100), with [1-10] along [001], in 49.8 Å² and 104 atoms; the film is strained by +2.1% and +0.2% in the plane and −0.6% along its normal", "values": {"valence_offset_eV": 2.5, "conduction_offset_eV": -2.45, "work_of_separation_J_per_m2": 1.65, "shortest_distance_across_A": 1.76, "interface_dipole_eV": 1.36, "alignment": "straddling (type I), with the lower conduction edge in AlInAs₂ and the higher valence edge in AlInAs₂"}, "standard_errors": {}, "definitions": {"valence_offset_eV": "The film's valence edge less the substrate's.", "conduction_offset_eV": "The film's conduction edge less the substrate's.", "work_of_separation_J_per_m2": "The energy to part the interface into two relaxed slabs, with the film still strained.", "shortest_distance_across_A": "The shortest distance between an atom of the substrate and one of the film.", "interface_dipole_eV": "How far joining raises the film's levels against the substrate's, from where a common vacuum level puts them."}, "search": ["the learned potential PET-MAD, with D3's dispersion, relaxed 32 placings, and has a work of separation of 1.70 J/m² for this one", "LaYO₃ ends, before relaxing and in one cell of its face, in O₂, LaO at 0.8 Å, Y₂ at 1.2 Å, LaO at 1.5 Å", "AlInAs₂ ends, before relaxing and in one cell of its face, in AlInAs₂, AlInAs₂ at 2.2 Å", "AlInAs₂'s indices are on its ordered cell's axes, and its (112) is the (110) face of its parent zincblende"], "other_endings": [], "bonding": "shortest distance across 1.76 Å (Al–O, the film's atom first); contacts within 1.17 times their covalent radii and 0.7 Å of both atoms' shortest: Al–O 2.0 per nm² at 1.76 Å, In–O 2.0 per nm² at 2.13 Å, As–La 4.0 per nm² at 3.05–3.42 Å, As–Y 6.0 per nm² at 3.38–3.60 Å", "structure": {"cell_A": [[5.868, 0.0, 0.0], [0.0, 8.487, 0.0], [0.0, 0.0, 53.76]], "symbols": "O O O La Y Y La O O O O O O La Y Y La O O O O O O La Y Y La O O O O O O La Y Y La O O O O O O La Y Y La O O O O O O La Y Y La O O O As In Al As As In Al As As In Al As As In Al As As In Al As As In Al As As In Al As As In Al As As In Al As As In Al As As In Al As", "substrate_atoms": 60, "positions_from_the_learned_potential_A": [[5.12, 4.11, 7.13], [5.12, 0.13, 7.12], [2.28, 2.12, 7.59], [5.82, 6.36, 7.77], [3.1, 0.1, 7.98], [3.1, 4.14, 7.99], [0.06, 2.12, 8.08], [3.57, 6.36, 8.19], [1.27, 4.88, 9.15], [1.27, 7.86, 9.14], [4.01, 3.69, 9.86], [4.01, 0.55, 9.86], [0.77, 2.12, 10.53], [2.8, 6.37, 10.62], [0.03, 0.01, 10.94], [0.03, 4.23, 10.94], [3.02, 2.12, 11.3], [5.15, 6.37, 11.24], [1.81, 4.83, 12.14], [1.81, 7.9, 12.14], [4.74, 3.66, 12.82], [4.74, 0.59, 12.82], [2.17, 2.12, 13.64], [0.09, 6.37, 13.7], [2.93, 0.0, 14.0], [2.93, 4.24, 14.0], [5.77, 2.12, 14.3], [3.7, 6.37, 14.37], [1.13, 4.83, 15.18], [1.13, 7.9, 15.18], [4.06, 3.66, 15.86], [4.06, 0.59, 15.86], [0.76, 2.12, 16.68], [2.84, 6.37, 16.74], [0.0, 0.0, 17.04], [0.0, 4.24, 17.04], [3.03, 2.12, 17.34], [5.1, 6.37, 17.4], [1.81, 4.83, 18.22], [1.81, 7.9, 18.22], [4.74, 3.66, 18.9], [4.74, 0.59, 18.9], [2.22, 2.11, 19.86], [0.03, 6.36, 20.03], [2.94, 8.47, 20.01], [2.93, 4.25, 20.0], [5.74, 2.13, 20.39], [3.58, 6.36, 20.37], [1.17, 4.71, 21.29], [1.24, 7.96, 21.38], [4.16, 3.69, 21.86], [4.17, 0.53, 21.89], [0.59, 2.11, 22.71], [2.94, 6.37, 22.71], [0.03, 8.42, 23.19], [0.03, 4.31, 23.15], [2.84, 2.14, 22.95], [5.25, 6.36, 22.62], [2.09, 4.46, 23.98], [2.11, 8.3, 24.16], [4.44, 2.37, 46.64], [3.34, 0.11, 45.9], [3.32, 4.4, 45.85], [4.62, 6.38, 46.47], [1.42, 4.46, 44.34], [5.83, 2.26, 44.38], [5.83, 6.48, 44.34], [1.4, 0.03, 44.17], [4.37, 6.57, 42.31], [2.94, 4.35, 42.18], [2.91, 0.11, 42.19], [4.39, 2.13, 42.15], [1.42, 0.19, 40.23], [5.86, 6.46, 40.15], [5.83, 2.21, 40.15], [1.42, 4.24, 40.06], [4.35, 2.3, 38.16], [2.92, 0.08, 38.08], [2.9, 4.32, 38.08], [4.35, 6.34, 38.0], [1.42, 4.4, 36.1], [5.86, 2.18, 36.01], [5.83, 6.43, 36.02], [1.42, 8.45, 35.93], [4.35, 6.51, 34.03], [2.92, 4.29, 33.95], [2.9, 0.05, 33.95], [4.35, 2.07, 33.87], [1.42, 0.13, 31.97], [5.86, 6.4, 31.88], [5.83, 2.15, 31.88], [1.42, 4.18, 31.8], [4.36, 2.24, 29.9], [2.92, 0.03, 29.82], [2.9, 4.26, 29.83], [4.34, 6.29, 29.75], [1.39, 4.36, 27.88], [5.85, 2.11, 27.74], [5.81, 6.4, 27.78], [1.42, 8.39, 27.68], [4.62, 6.51, 25.67], [3.04, 4.37, 25.88], [2.92, 8.39, 25.72], [4.38, 2.02, 25.56]], "relaxed_positions_A": [[5.12, 4.11, 7.13], [5.12, 0.13, 7.12], [2.28, 2.12, 7.59], [5.82, 6.36, 7.77], [3.1, 0.1, 7.98], [3.1, 4.14, 7.99], [0.06, 2.12, 8.08], [3.57, 6.36, 8.19], [1.27, 4.88, 9.15], [1.27, 7.86, 9.14], [4.01, 3.69, 9.86], [4.01, 0.55, 9.86], [0.77, 2.12, 10.53], [2.8, 6.37, 10.62], [0.03, 0.01, 10.94], [0.03, 4.23, 10.94], [3.02, 2.12, 11.3], [5.15, 6.37, 11.24], [1.81, 4.83, 12.14], [1.81, 7.9, 12.14], [4.74, 3.66, 12.82], [4.74, 0.59, 12.82], [2.17, 2.12, 13.64], [0.09, 6.37, 13.7], [2.93, 0.0, 14.0], [2.93, 4.24, 14.0], [5.77, 2.12, 14.3], [3.7, 6.37, 14.37], [1.13, 4.83, 15.18], [1.13, 7.9, 15.18], [4.06, 3.66, 15.86], [4.06, 0.59, 15.86], [0.76, 2.12, 16.68], [2.84, 6.37, 16.74], [0.0, 0.0, 17.04], [0.0, 4.24, 17.04], [3.03, 2.12, 17.34], [5.1, 6.37, 17.4], [1.81, 4.83, 18.22], [1.81, 7.9, 18.22], [4.74, 3.66, 18.9], [4.74, 0.59, 18.9], [2.22, 2.11, 19.86], [0.03, 6.36, 20.02], [2.94, 8.47, 20.01], [2.93, 4.25, 20.0], [5.75, 2.13, 20.4], [3.57, 6.36, 20.35], [1.17, 4.7, 21.29], [1.24, 7.98, 21.38], [4.16, 3.71, 21.86], [4.16, 0.51, 21.89], [0.57, 2.11, 22.72], [2.93, 6.37, 22.7], [0.03, 8.41, 23.19], [0.03, 4.31, 23.16], [2.83, 2.13, 22.96], [5.25, 6.36, 22.61], [2.08, 4.47, 23.99], [2.1, 8.29, 24.17], [4.45, 2.37, 46.65], [3.34, 0.11, 45.92], [3.33, 4.4, 45.86], [4.62, 6.38, 46.49], [1.42, 4.46, 44.36], [5.84, 2.26, 44.4], [5.84, 6.48, 44.35], [1.41, 0.03, 44.19], [4.37, 6.57, 42.33], [2.95, 4.35, 42.2], [2.91, 0.11, 42.21], [4.39, 2.13, 42.17], [1.42, 0.19, 40.24], [5.86, 6.46, 40.16], [5.83, 2.21, 40.16], [1.42, 4.24, 40.08], [4.36, 2.3, 38.18], [2.92, 0.08, 38.1], [2.9, 4.32, 38.1], [4.35, 6.34, 38.01], [1.42, 4.4, 36.11], [5.86, 2.18, 36.03], [5.83, 6.43, 36.03], [1.42, 8.45, 35.95], [4.36, 6.51, 34.05], [2.92, 4.29, 33.96], [2.9, 0.04, 33.97], [4.35, 2.07, 33.88], [1.42, 0.13, 31.98], [5.86, 6.4, 31.9], [5.83, 2.15, 31.9], [1.42, 4.17, 31.82], [4.37, 2.25, 29.9], [2.93, 0.04, 29.83], [2.9, 4.26, 29.84], [4.34, 6.29, 29.77], [1.4, 4.36, 27.87], [5.86, 2.12, 27.74], [5.82, 6.41, 27.79], [1.42, 8.4, 27.69], [4.61, 6.53, 25.68], [3.06, 4.36, 25.88], [2.92, 8.39, 25.72], [4.39, 2.0, 25.57]], "largest_force_eV_per_A": 0.022}, "run_times": ["structure search with the learned potential PET-MAD and D3 (104 atoms): 214 s on 16 vCPUs (Intel Xeon).", "r²SCAN+rVV10 potentials and edges of a bulk crystal in our DFT code, 2 runs (4 to 20 atoms): 4 to 8 s each on 16 vCPUs (AMD EPYC).", "HSE06 band edges of a bulk crystal in our DFT code (20 atoms): 29 s on 60 vCPUs (AMD EPYC).", "HSE06 band edges of a bulk crystal in our DFT code (4 atoms): 7 s on 16 vCPUs (AMD EPYC).", "r²SCAN+rVV10 relaxation of a slab in our DFT code, 3 runs (44 to 104 atoms): 72 to 155 s each on 16 vCPUs (Intel Xeon).", "r²SCAN+rVV10 single point of a slab in our DFT code, 3 runs (44 to 104 atoms): 24 to 132 s each on 16 vCPUs (AMD EPYC, Intel Xeon)."]}